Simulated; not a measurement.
{"series": "Wet etching by H₃PO₄ with H₃O⁺, with 3 further water molecules: Si(OH)₃ bound to another Si through O", "what_changes": "the group that leaves", "about": "These values are gathered from the members' own records, and the series may have further members that aren't given here. A pair of members is compared in the methods that have both. The methods disagree on it if two put it in opposite orders, each by more than any stated margin, and it's otherwise too close to tell if one is within that margin. Signs are counted likewise. A percentage is null where the mean size is within the margin. Agreement between methods doesn't show that they're right.", "quantities": [{"quantity": "the free-energy barrier at 25 °C, in kJ/mol, as the largest rise from the separate reactants, their complex or an intermediate", "methods_and_checks": ["Each cluster is a free molecule, whose name gives the bond that breaks after a dash, or as atoms 1 and 2 of its SMILES, and one step's rate isn't a film's etch rate. The functionals' values are def2-TZVPD single points by PySCF 2.15.1, in SMD water unless another continuum is named, on B3LYP-D4's structures, which a learned potential proposed, and with B3LYP-D4's vibrations. Any CCSD(T) is Psi4 1.11's DLPNO, with MP2's correction to the basis limit and ωB97M-V's solvation. The separate reactants are the cluster alone, and the etchant with its waters, each at 1 mol/L but for water, which is pure. Every method's barrier is along the path whose top is the lowest found by ωB97M-V, though it may start from a minimum beside that path, and every method's highest free energy is on that same path, which needn't be the lowest by the other methods. These calculations missed their check against measurements. ωB97M-V's barriers are 13 kJ/mol (17%) off on average for molecules in water, and order 49 of 53 clearly different pairs rightly, but its differences are about as far off as the measured ones are large. Against films' etch rates it's 27 kJ/mol (30%) off for Si, Ge and their compounds, and 44 (54%) too low for metals' oxides. It orders only 24 of 35 clear pairs of films rightly, and wrongly makes nitride faster than silica in dilute HF, and Ge slower than Si in H₂O₂.", "The etchant's parts start together, and the cost of bringing them together from a dilute bath is left out."], "members": [{"member": "Si(OH)₃–OSiH₃", "note": "Associative. Its zero leaves out the coming together of H₃PO₄ and H₃O⁺ from a dilute bath, whose free energy is +10 kJ/mol by ωB97M-V at 1 mol/L, from three waters round each. Its record lists a doubt.", "ωB97M-V": 81.1, "PBE0-D3(BJ)": 79.1, "r²SCAN-D4": 76.3, "LC-ωPBE-D3(BJ)": 81.4, "ωB97M-V in C-PCM": 102.1}, {"member": "Si(OH)₃–OSi(OH)₃", "note": "Associative. Its zero leaves out the coming together of H₃PO₄ and H₃O⁺ from a dilute bath, whose free energy is +10 kJ/mol by ωB97M-V at 1 mol/L, from three waters round each.", "ωB97M-V": 79.0, "PBE0-D3(BJ)": 68.0, "r²SCAN-D4": 64.3, "LC-ωPBE-D3(BJ)": 77.0, "ωB97M-V in C-PCM": 88.0}], "agreement": {"margin": 4.0, "all methods": {"on_each_member's_sign": {"agree": 2, "disagree": 0}, "on_each_pair's_order": {"agree": 0, "disagree": 0, "too_close_to_tell": 1}}, "PBE0-D3(BJ) against ωB97M-V": {"on_each_member's_sign": {"agree": 2, "disagree": 0}, "on_each_pair's_order": {"agree": 0, "disagree": 0, "too_close_to_tell": 1}, "mean_difference": -6.5, "mean_absolute_difference_as_percent_of_the_mean_size": 8.1, "mean_absolute_difference_in_changes_between_members_as_percent_of_their_mean_size": null}, "r²SCAN-D4 against ωB97M-V": {"on_each_member's_sign": {"agree": 2, "disagree": 0}, "on_each_pair's_order": {"agree": 0, "disagree": 0, "too_close_to_tell": 1}, "mean_difference": -9.75, "mean_absolute_difference_as_percent_of_the_mean_size": 12.2, "mean_absolute_difference_in_changes_between_members_as_percent_of_their_mean_size": null}, "LC-ωPBE-D3(BJ) against ωB97M-V": {"on_each_member's_sign": {"agree": 2, "disagree": 0}, "on_each_pair's_order": {"agree": 0, "disagree": 0, "too_close_to_tell": 1}, "mean_difference": -0.85, "mean_absolute_difference_as_percent_of_the_mean_size": 1.4, "mean_absolute_difference_in_changes_between_members_as_percent_of_their_mean_size": null}, "ωB97M-V in C-PCM against ωB97M-V": {"on_each_member's_sign": {"agree": 2, "disagree": 0}, "on_each_pair's_order": {"agree": 0, "disagree": 0, "too_close_to_tell": 1}, "mean_difference": 15.0, "mean_absolute_difference_as_percent_of_the_mean_size": 18.7, "mean_absolute_difference_in_changes_between_members_as_percent_of_their_mean_size": null}}}, {"quantity": "the path's highest free energy above the separate reactants at 25 °C, in kJ/mol", "methods_and_checks": ["Each cluster is a free molecule, whose name gives the bond that breaks after a dash, or as atoms 1 and 2 of its SMILES, and one step's rate isn't a film's etch rate. The functionals' values are def2-TZVPD single points by PySCF 2.15.1, in SMD water unless another continuum is named, on B3LYP-D4's structures, which a learned potential proposed, and with B3LYP-D4's vibrations. Any CCSD(T) is Psi4 1.11's DLPNO, with MP2's correction to the basis limit and ωB97M-V's solvation. The separate reactants are the cluster alone, and the etchant with its waters, each at 1 mol/L but for water, which is pure. Every method's barrier is along the path whose top is the lowest found by ωB97M-V, though it may start from a minimum beside that path, and every method's highest free energy is on that same path, which needn't be the lowest by the other methods. These calculations missed their check against measurements. ωB97M-V's barriers are 13 kJ/mol (17%) off on average for molecules in water, and order 49 of 53 clearly different pairs rightly, but its differences are about as far off as the measured ones are large. Against films' etch rates it's 27 kJ/mol (30%) off for Si, Ge and their compounds, and 44 (54%) too low for metals' oxides. It orders only 24 of 35 clear pairs of films rightly, and wrongly makes nitride faster than silica in dilute HF, and Ge slower than Si in H₂O₂.", "The etchant's parts start together, and the cost of bringing them together from a dilute bath is left out."], "members": [{"member": "Si(OH)₃–OSiH₃", "ωB97M-V": 81.1, "PBE0-D3(BJ)": 79.1, "r²SCAN-D4": 76.3, "LC-ωPBE-D3(BJ)": 81.4, "ωB97M-V in C-PCM": 102.1}, {"member": "Si(OH)₃–OSi(OH)₃", "ωB97M-V": 79.0, "PBE0-D3(BJ)": 68.0, "r²SCAN-D4": 64.3, "LC-ωPBE-D3(BJ)": 77.0, "ωB97M-V in C-PCM": 88.0}], "agreement": {"margin": 4.0, "all methods": {"on_each_member's_sign": {"agree": 2, "disagree": 0}, "on_each_pair's_order": {"agree": 0, "disagree": 0, "too_close_to_tell": 1}}, "PBE0-D3(BJ) against ωB97M-V": {"on_each_member's_sign": {"agree": 2, "disagree": 0}, "on_each_pair's_order": {"agree": 0, "disagree": 0, "too_close_to_tell": 1}, "mean_difference": -6.5, "mean_absolute_difference_as_percent_of_the_mean_size": 8.1, "mean_absolute_difference_in_changes_between_members_as_percent_of_their_mean_size": null}, "r²SCAN-D4 against ωB97M-V": {"on_each_member's_sign": {"agree": 2, "disagree": 0}, "on_each_pair's_order": {"agree": 0, "disagree": 0, "too_close_to_tell": 1}, "mean_difference": -9.75, "mean_absolute_difference_as_percent_of_the_mean_size": 12.2, "mean_absolute_difference_in_changes_between_members_as_percent_of_their_mean_size": null}, "LC-ωPBE-D3(BJ) against ωB97M-V": {"on_each_member's_sign": {"agree": 2, "disagree": 0}, "on_each_pair's_order": {"agree": 0, "disagree": 0, "too_close_to_tell": 1}, "mean_difference": -0.85, "mean_absolute_difference_as_percent_of_the_mean_size": 1.4, "mean_absolute_difference_in_changes_between_members_as_percent_of_their_mean_size": null}, "ωB97M-V in C-PCM against ωB97M-V": {"on_each_member's_sign": {"agree": 2, "disagree": 0}, "on_each_pair's_order": {"agree": 0, "disagree": 0, "too_close_to_tell": 1}, "mean_difference": 15.0, "mean_absolute_difference_as_percent_of_the_mean_size": 18.7, "mean_absolute_difference_in_changes_between_members_as_percent_of_their_mean_size": null}}}]}